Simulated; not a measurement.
{"formula": "LiTcO2F4", "space_group": "P-42_1m", "property": "band gap", "method": {"name": "HSE06, without phonons or spin–orbit coupling, but for the values that name the coupling", "program": "dft"}, "notes": ["HSE06's band edges were sought on its k-mesh, at points where the ground state's bands lie at or near their edges, and where its own levels pointed to a narrower gap. So a place that symmetry doesn't fix is usually taken from those bands, and is only rough.", "Coordinates of k are in the reciprocal axes of the conventional cell."], "values": {"band_gap_eV": 4.18, "gap_type": "indirect", "valence_top_at": "near k = (0.4, 0, 0)", "conduction_bottom_at": "Γ", "least_direct_gap_eV": 4.23, "least_direct_gap_at": "Γ", "band_gap_with_spin_orbit_eV": 4.17}, "structure": {"cell": {"a": 4.627, "c": 8.698}, "sites": [["Li", "2c", 0, 0.5, 0.0793], ["Tc", "2c", 0, 0.5, 0.7211], ["O", "4e", 0.1991, 0.6991, 0.6025], ["F", "4e", 0.189, 0.689, 0.9036], ["F", "4e", 0.2178, 0.7178, 0.2432]], "relaxed_in": "r²SCAN+rVV10", "starting_structure": "a guess, made by putting other elements into another crystal's structure, and relaxing or resizing it with learned potentials"}, "ground_state": {"method": "r²SCAN+rVV10", "program": "dft", "energy_above_hull_meV_per_atom": 0, "band_gap_eV": 2.95, "magnetic_order": "none"}, "notes_on_the_results": {"notes": ["The gap with spin–orbit coupling is HSE06's, less the 0.01 eV that the coupling takes from the gap in r²SCAN on this structure."], "on_the_method": {"known_error": "In our tests on 35 oxides of early transition metals to which it gave over 4 eV, HSE06's gap was always wider than the measured one, mostly an edge of absorption, by 1.0 eV on average."}}, "run_times": {"this_property": ["HSE06 single point with band energies (16 atoms, 75 k-points, bands at 7 k-points): 19 s on 16 vCPUs (AMD EPYC).", "r²SCAN single point, 2 runs (16 atoms): 7 s (75 k-points) and 10 s (192 k-points) on 4 vCPUs (AMD EPYC).", "r²SCAN single point with band energies, 2 runs (16 atoms, 75 k-points): 10 s (bands at 22 k-points) and 15 s (bands at 59 k-points) on 4 vCPUs (AMD EPYC).", "r²SCAN+SOC single point with band energies (16 atoms, 75 k-points, with a search for the band edges over many further k-points): 42 s on 16 vCPUs (Intel Xeon).", "Together these used 19 vCPU-minutes.", "Of these, the runs added for a study of the band edges with spin–orbit coupling (methods run: r²SCAN, r²SCAN+SOC) used 14 vCPU-minutes.", "A calculation may also rest on runs that weren't added for it."]}}